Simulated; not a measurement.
{"material": "I4₁/amd Mo₂N(001) on Cmc2₁ BaZnF₄(010)", "family": "metals on semiconductors and insulators", "design": {"substrate": "BaZnF4", "film": "Mo2N", "fit": 1}, "method": "One abrupt interface between two stoichiometric slabs in vacuum, at 0 K, with the film strained to the substrate. Indices are on the axes of each space group's standard setting. Each crystal was relaxed beforehand in r²SCAN+rVV10 in VASP. The learned potential PET-MAD ranked its faces and endings, and with D3 chose the arrangement, and but for magnetic metals and some other magnets set the film's thinning and inner displacements and each slab's far face, which DFT holds as they are. r²SCAN+rVV10 in our DFT code (PAW, 480 eV, dipole correction) relaxed up to 6 Å on each side of the interface, and the same atoms of each slab alone, for up to three pairs of endings. The values are those of the pair with the highest work of separation less the cost of its two cuts, which is the potential's less what the bare slabs gain in DFT. Band edges are those of the unstrained bulk crystals in HSE06, plus any spin–orbit shift from r²SCAN in VASP, lined up by the atoms' potentials in each slab's middle, and followed to the interface along any field there.", "check_against_measurements": {"summary": "The barriers were compared with published measurements on 249 pairs, whatever face was measured and with a pair's two barriers related by its measured gap, and were 0.45 eV off for electrons and 0.53 for holes (root mean square), with the largest misses on wide gaps. Their differences between two substrates under one metal beat predicting none, though for electrons only narrowly without the gaps of over 5 eV, but those between two metals on one substrate didn't: they were 0.44 eV off against 0.38, though 70% of those measured at 0.2 eV or more had the right sign. The works were compared with those of 62 pairs, mostly from liquid drops on ceramics or glass and then raised by 28% (the median by which the solid metals' calculated surface energies exceed their liquids' measured surface tensions), and were 0.76 J/m² too high on average, most of all on nitrides, SiC and diamond, and their differences were worse than predicting none (1.04 against 0.54 J/m²). The dipole is unchecked. Where two metals' barriers were calculated to differ by 0.65 eV or more, the measured difference was typically a third of that, so a ranking of metals is the calculation's, and may not hold in real contacts. The 25 electron barriers that were calculated at 0.6 eV or less, with 1.5 eV or more for holes, were 0.5 eV too low on average. About a fifth of the library was added after this comparison: most of its magnets, ordered alloys and semimetals, every crystal of over 24 atoms, and those with Pr, Nd or a noble gas. Eleven electron barriers with those metals, seven of them Cr's, were then 0.77 eV off, or 0.43 without Cr on BN, which was 2.2 eV too low. Three more were stopped unfinished.", "properties": {"electron barrier": {"bar": "missed, with an error in a change of substrate of 0.63 eV, against a bar of 0.40 and 1.31 for predicting no change", "least_change_taken_as_resolved": "0.65 eV"}, "hole barrier": {"bar": "missed, with an error in a change of substrate of 0.80 eV, against a bar of 0.40 and 1.71 for predicting no change", "least_change_taken_as_resolved": "0.8 eV"}}, "failed": {"a barrier's change between two metals on one substrate": "an error of 0.44 eV, against a bar of 0.40 and 0.38 for predicting no change", "work of separation": "an error in a change of 1.04 J/m², against a bar of 0.45 and 0.54 for predicting no change"}}, "known_limit": "Against measurements of liquid metals on crystals with a gap, this method's works of separation did worse than predicting no change. They are those of ideal, clean faces, and can be many times the measured ones, above all on diamond, SiC and nitrides. Our DFT code often warns that a k-mesh, which is shifted off Γ, lacks the crystal's symmetry. For 107 bulk crystals with that warning, the HSE06 gaps were within 0.1 eV of VASP's. Its effect on the slabs is untested.", "warnings": ["Nothing tests how far the two crystals would react in time, or whether this interface could be grown. Other faces, endings or oxygen contents can give very different values."], "substrate": {"formula": "BaZnF4", "space_group": "Cmc2_1", "lattice_lengths_A": [4.213, 14.326, 5.765], "face": "(010)", "cells_in_the_ending": 1, "outer_planes_before_relaxing": "F, F at 0.4 Å, Ba at 0.8 Å, ZnF at 1.7 Å", "on_the_relaxed_bare_face": "each element's outermost atom lies at a depth of 0.0 Å for F, 0.9 Å for Ba and 1.4 Å for Zn", "hse06_gap_eV": 7.17, "r2scan_rvv10_gap_without_spin_orbit_coupling_eV": 5.39, "spin_orbit_coupling_included": true, "bare_ionisation_energy_eV": 9.11, "bare_electron_affinity_eV": 1.94}, "film": {"formula": "Mo2N", "space_group": "I4_1/amd", "lattice_lengths_A": [4.255, 4.255, 7.913], "face": "(001)", "cells_in_the_ending": 1, "outer_planes_before_relaxing": "Mo₂N, Mo₂N at 2.1 Å", "on_the_relaxed_bare_face": "each element's outermost atom lies at a depth of 0.0 Å for N and 0.3 Å for Mo", "note": "The lattice lengths are the unstrained crystal's, and the bare levels the strained film's.", "bare_work_function_eV": 3.83}, "fit": "4 cells of Mo₂N(001) on 3 of BaZnF₄(010), with [100] along [100], in 72.9 Å² and 180 atoms; the film is strained by +1.6% and −1.0% in the plane and +0.6% along its normal", "values": {"electron_barrier_eV": 0.61, "hole_barrier_eV": 6.56, "work_of_separation_J_per_m2": 0.68, "shortest_distance_across_A": 2.25, "interface_dipole_eV": 1.28}, "standard_errors": {}, "definitions": {"electron_barrier_eV": "The substrate's conduction edge less the Fermi level.", "hole_barrier_eV": "The Fermi level less the substrate's valence edge.", "work_of_separation_J_per_m2": "The energy to part the interface into two relaxed slabs, with the film still strained.", "shortest_distance_across_A": "The shortest distance between an atom of the substrate and one of the film.", "interface_dipole_eV": "How far joining raises the film's levels against the substrate's, from where a common vacuum level puts them."}, "search": ["the learned potential PET-MAD, with D3's dispersion, relaxed 32 placings, and has a work of separation of 0.92 J/m² for this one", "BaZnF₄ ends, before relaxing and in one cell of its face, in F, F at 0.4 Å, Ba at 0.8 Å, ZnF at 1.7 Å", "Mo₂N ends, before relaxing and in one cell of its face, in Mo₂N, Mo₂N at 2.1 Å"], "other_endings": [], "bonding": "shortest distance across 2.25 Å (Mo–F, the film's atom first); contacts within 1.17 times their covalent radii and 0.7 Å of both atoms' shortest: Mo–F 5.5 per nm² at 2.25–2.45 Å, N–Ba 2.7 per nm² at 2.99–3.02 Å, Mo–Ba 2.7 per nm² at 3.26–3.59 Å", "structure": {"cell_A": [[4.213, 0.0, 0.0], [0.0, 17.294, 0.0], [0.0, 0.0, 46.08]], "symbols": "F F Ba Zn F F F F Zn Ba F F F F Ba Zn F F F F Zn Ba F F F F Ba Zn F F F F Zn Ba F F F F Ba Zn F F F F Zn Ba F F F F Ba Zn F F F F Zn Ba F F F F Ba Zn F F F F Zn Ba F F F F Ba Zn F F F F Zn Ba F F F F Ba Zn F F F F Zn Ba F F F F Ba Zn F F F F Zn Ba F F Mo N Mo Mo N Mo Mo N Mo Mo N Mo Mo N Mo Mo N Mo Mo N Mo Mo N Mo Mo N Mo Mo N Mo Mo N Mo Mo N Mo Mo N Mo Mo N Mo Mo N Mo Mo N Mo Mo N Mo Mo N Mo Mo N Mo Mo N Mo Mo N Mo Mo N Mo Mo N Mo Mo N Mo", "substrate_atoms": 108, "positions_from_the_learned_potential_A": [[2.1, 4.34, 6.96], [2.11, 1.53, 7.39], [4.21, 2.94, 7.9], [2.11, 5.64, 8.4], [0.0, 5.59, 8.65], [2.11, 3.82, 9.48], [2.11, 0.86, 10.15], [0.0, 2.65, 10.89], [2.11, 2.68, 11.08], [4.21, 5.75, 11.86], [2.11, 4.24, 12.25], [2.11, 1.48, 12.66], [0.0, 4.36, 14.08], [4.21, 1.35, 14.49], [2.11, 2.87, 14.88], [4.21, 5.56, 15.67], [2.11, 5.52, 15.84], [4.21, 3.7, 16.55], [0.0, 0.81, 17.35], [2.11, 2.64, 18.06], [0.0, 2.67, 18.23], [2.11, 5.75, 19.03], [4.21, 4.24, 19.42], [4.21, 1.48, 19.82], [2.11, 4.36, 21.25], [2.11, 1.35, 21.65], [0.0, 2.88, 21.91], [2.11, 5.57, 22.79], [0.0, 5.51, 23.0], [2.13, 3.9, 24.02], [2.13, 0.99, 24.41], [0.05, 2.65, 25.52], [2.15, 2.63, 25.6], [4.19, 5.47, 25.79], [2.17, 4.24, 26.8], [2.22, 1.15, 26.94], [2.1, 10.1, 6.96], [2.11, 7.29, 7.39], [4.21, 8.71, 7.9], [2.11, 11.41, 8.4], [0.0, 11.36, 8.65], [2.11, 9.59, 9.48], [2.11, 6.63, 10.15], [0.0, 8.41, 10.89], [2.11, 8.44, 11.08], [4.21, 11.52, 11.86], [2.11, 10.0, 12.25], [2.11, 7.24, 12.66], [0.0, 10.12, 14.08], [4.21, 7.12, 14.49], [2.11, 8.64, 14.88], [4.21, 11.32, 15.67], [2.11, 11.28, 15.84], [4.21, 9.46, 16.55], [0.0, 6.58, 17.35], [2.11, 8.4, 18.06], [0.0, 8.44, 18.23], [2.11, 11.52, 19.03], [4.21, 10.0, 19.42], [4.21, 7.24, 19.82], [2.11, 10.12, 21.25], [2.11, 7.12, 21.65], [4.21, 8.67, 21.92], [2.1, 11.33, 22.79], [4.2, 11.28, 23.02], [2.02, 9.63, 23.96], [2.09, 6.64, 24.5], [4.1, 8.38, 25.27], [1.99, 8.37, 25.53], [0.04, 11.32, 25.87], [2.2, 9.86, 26.81], [1.47, 7.11, 27.05], [2.1, 15.87, 6.96], [2.11, 13.06, 7.39], [4.21, 14.47, 7.9], [2.11, 17.17, 8.4], [0.0, 17.12, 8.65], [2.11, 15.35, 9.48], [2.11, 12.39, 10.15], [0.0, 14.18, 10.89], [2.11, 14.21, 11.08], [4.21, 17.28, 11.86], [2.11, 15.77, 12.25], [2.11, 13.0, 12.66], [0.0, 15.89, 14.08], [4.21, 12.88, 14.49], [2.11, 14.4, 14.88], [4.21, 17.09, 15.67], [2.11, 17.05, 15.84], [4.21, 15.22, 16.55], [0.0, 12.34, 17.35], [2.11, 14.17, 18.06], [0.0, 14.2, 18.23], [2.11, 17.28, 19.03], [4.21, 15.77, 19.42], [4.21, 13.0, 19.82], [2.11, 15.89, 21.25], [2.11, 12.88, 21.65], [4.21, 14.43, 21.92], [2.12, 17.1, 22.79], [0.01, 17.08, 23.01], [2.14, 15.38, 23.86], [2.12, 12.4, 24.47], [0.04, 14.13, 25.26], [2.14, 14.17, 25.45], [0.02, 17.08, 25.83], [2.07, 15.72, 26.61], [2.27, 12.86, 26.96], [0.4, 9.36, 38.83], [2.5, 9.16, 39.12], [2.52, 7.04, 38.79], [0.39, 11.4, 37.08], [0.39, 9.2, 36.84], [2.5, 9.18, 36.95], [2.5, 11.4, 35.12], [0.39, 11.4, 34.95], [0.41, 9.24, 34.78], [2.51, 9.23, 33.19], [2.51, 11.4, 33.05], [0.41, 7.06, 32.87], [0.4, 9.17, 30.97], [2.51, 9.19, 31.13], [2.45, 7.06, 30.81], [0.41, 11.41, 29.28], [0.28, 9.26, 28.85], [2.37, 9.44, 29.09], [0.4, 5.04, 38.83], [2.5, 4.84, 39.12], [2.52, 2.72, 38.79], [0.39, 7.08, 37.08], [0.39, 4.88, 36.84], [2.5, 4.85, 36.95], [2.5, 7.08, 35.12], [0.39, 7.08, 34.95], [0.41, 4.92, 34.78], [2.51, 4.91, 33.18], [2.53, 7.07, 33.01], [0.39, 2.74, 32.88], [0.39, 4.95, 30.92], [2.5, 4.92, 31.11], [2.47, 2.73, 30.9], [0.56, 7.1, 29.12], [0.25, 4.89, 28.79], [2.34, 4.7, 29.07], [0.4, 0.72, 38.83], [2.5, 0.51, 39.12], [2.52, 15.69, 38.79], [0.39, 2.75, 37.08], [0.39, 0.55, 36.84], [2.5, 0.53, 36.95], [2.5, 2.75, 35.12], [0.39, 2.76, 34.95], [0.41, 0.6, 34.78], [2.51, 0.59, 33.2], [2.5, 2.76, 33.03], [0.4, 15.71, 32.89], [0.39, 0.57, 30.96], [2.5, 0.55, 31.15], [2.47, 15.71, 30.84], [0.39, 2.72, 29.19], [0.23, 0.54, 28.83], [2.33, 0.72, 29.09], [0.4, 13.69, 38.83], [2.5, 13.48, 39.12], [2.52, 11.37, 38.79], [0.39, 15.73, 37.08], [0.39, 13.52, 36.84], [2.5, 13.5, 36.95], [2.5, 15.72, 35.12], [0.39, 15.73, 34.95], [0.41, 13.57, 34.78], [2.51, 13.56, 33.21], [2.51, 15.73, 33.02], [0.4, 11.38, 32.89], [0.4, 13.58, 31.01], [2.51, 13.57, 31.16], [2.5, 11.39, 30.93], [0.48, 15.67, 29.2], [0.26, 13.56, 28.87], [2.36, 13.39, 29.1]], "relaxed_positions_A": [[2.1, 4.34, 6.96], [2.11, 1.53, 7.39], [4.21, 2.94, 7.9], [2.11, 5.64, 8.4], [0.0, 5.59, 8.65], [2.11, 3.82, 9.48], [2.11, 0.86, 10.15], [0.0, 2.65, 10.89], [2.11, 2.68, 11.08], [4.21, 5.75, 11.86], [2.11, 4.24, 12.25], [2.11, 1.48, 12.66], [0.0, 4.36, 14.08], [4.21, 1.35, 14.49], [2.11, 2.87, 14.88], [4.21, 5.56, 15.67], [2.11, 5.52, 15.84], [4.21, 3.7, 16.55], [0.0, 0.81, 17.35], [2.11, 2.64, 18.06], [0.0, 2.67, 18.23], [2.11, 5.75, 19.03], [4.21, 4.24, 19.42], [4.21, 1.48, 19.82], [2.11, 4.36, 21.25], [2.11, 1.35, 21.65], [0.0, 2.84, 22.08], [2.11, 5.56, 22.8], [0.0, 5.51, 22.98], [2.14, 3.83, 23.89], [2.15, 1.02, 24.38], [0.05, 2.72, 25.37], [2.16, 2.69, 25.57], [4.18, 5.57, 25.88], [2.12, 4.31, 26.69], [2.23, 1.25, 26.93], [2.1, 10.1, 6.96], [2.11, 7.29, 7.39], [4.21, 8.71, 7.9], [2.11, 11.41, 8.4], [0.0, 11.36, 8.65], [2.11, 9.59, 9.48], [2.11, 6.63, 10.15], [0.0, 8.41, 10.89], [2.11, 8.44, 11.08], [4.21, 11.52, 11.86], [2.11, 10.0, 12.25], [2.11, 7.24, 12.66], [0.0, 10.12, 14.08], [4.21, 7.12, 14.49], [2.11, 8.64, 14.88], [4.21, 11.32, 15.67], [2.11, 11.28, 15.84], [4.21, 9.46, 16.55], [0.0, 6.58, 17.35], [2.11, 8.4, 18.06], [0.0, 8.44, 18.23], [2.11, 11.52, 19.03], [4.21, 10.0, 19.42], [4.21, 7.24, 19.82], [2.11, 10.12, 21.25], [2.11, 7.12, 21.65], [4.2, 8.65, 22.08], [2.1, 11.32, 22.82], [4.21, 11.29, 22.95], [2.02, 9.5, 23.8], [2.08, 6.62, 24.48], [4.1, 8.39, 25.13], [1.99, 8.4, 25.48], [0.08, 11.44, 26.11], [2.23, 9.91, 26.7], [1.46, 7.23, 27.0], [2.1, 15.87, 6.96], [2.11, 13.06, 7.39], [4.21, 14.47, 7.9], [2.11, 17.17, 8.4], [0.0, 17.12, 8.65], [2.11, 15.35, 9.48], [2.11, 12.39, 10.15], [0.0, 14.18, 10.89], [2.11, 14.21, 11.08], [4.21, 17.28, 11.86], [2.11, 15.77, 12.25], [2.11, 13.0, 12.66], [0.0, 15.89, 14.08], [4.21, 12.88, 14.49], [2.11, 14.4, 14.88], [4.21, 17.09, 15.67], [2.11, 17.05, 15.84], [4.21, 15.22, 16.55], [0.0, 12.34, 17.35], [2.11, 14.17, 18.06], [0.0, 14.2, 18.23], [2.11, 17.28, 19.03], [4.21, 15.77, 19.42], [4.21, 13.0, 19.82], [2.11, 15.89, 21.25], [2.11, 12.88, 21.65], [4.22, 14.39, 22.04], [2.13, 17.08, 22.82], [0.03, 17.08, 23.02], [2.14, 15.21, 23.62], [2.16, 12.27, 24.53], [0.08, 14.06, 25.05], [2.18, 14.16, 25.31], [0.08, 17.22, 25.98], [2.18, 15.85, 26.19], [2.3, 13.09, 26.94], [0.34, 9.46, 38.87], [2.44, 9.25, 39.16], [2.46, 7.14, 38.82], [0.33, 11.49, 37.11], [0.33, 9.29, 36.88], [2.44, 9.27, 36.99], [2.45, 11.49, 35.16], [0.33, 11.49, 34.98], [0.35, 9.34, 34.82], [2.46, 9.32, 33.21], [2.45, 11.48, 33.07], [0.36, 7.16, 32.91], [0.36, 9.27, 31.0], [2.47, 9.31, 31.13], [2.45, 7.17, 30.85], [0.35, 11.49, 29.36], [0.28, 9.37, 28.87], [2.38, 9.53, 29.11], [0.34, 5.13, 38.87], [2.44, 4.93, 39.16], [2.46, 2.81, 38.82], [0.33, 7.17, 37.11], [0.33, 4.97, 36.88], [2.44, 4.95, 36.99], [2.45, 7.17, 35.16], [0.33, 7.17, 34.98], [0.35, 5.01, 34.82], [2.46, 5.0, 33.21], [2.46, 7.16, 33.03], [0.33, 2.85, 32.9], [0.36, 5.08, 30.96], [2.48, 5.04, 31.12], [2.42, 2.83, 30.91], [0.46, 7.2, 29.19], [0.23, 4.97, 28.79], [2.32, 4.84, 29.11], [0.34, 0.81, 38.87], [2.44, 0.61, 39.16], [2.46, 15.78, 38.82], [0.33, 2.85, 37.11], [0.33, 0.64, 36.88], [2.44, 0.62, 36.99], [2.45, 2.85, 35.16], [0.33, 2.85, 34.98], [0.35, 0.69, 34.82], [2.45, 0.67, 33.23], [2.44, 2.85, 33.05], [0.34, 15.81, 32.91], [0.34, 0.68, 31.03], [2.45, 0.68, 31.17], [2.43, 15.82, 30.9], [0.31, 2.85, 29.29], [0.22, 0.69, 28.9], [2.32, 0.7, 29.13], [0.34, 13.78, 38.87], [2.44, 13.58, 39.16], [2.46, 11.46, 38.82], [0.33, 15.82, 37.11], [0.33, 13.62, 36.88], [2.44, 13.59, 36.99], [2.45, 15.82, 35.16], [0.33, 15.82, 34.98], [0.35, 13.66, 34.82], [2.45, 13.66, 33.23], [2.44, 15.82, 33.05], [0.34, 11.48, 32.92], [0.34, 13.69, 31.07], [2.45, 13.67, 31.18], [2.45, 11.51, 30.96], [0.32, 15.8, 29.26], [0.27, 13.65, 28.95], [2.38, 13.58, 29.13]], "largest_force_eV_per_A": 0.059}, "run_times": ["structure search with the learned potential PET-MAD and D3 (180 atoms): 364 s on 16 vCPUs (AMD EPYC).", "r²SCAN+rVV10 potentials and edges of a bulk crystal in our DFT code (12 atoms): 6 s on 16 vCPUs (AMD EPYC).", "HSE06 band edges of a bulk crystal in our DFT code (12 atoms): 31 s on 16 vCPUs (Intel Xeon).", "r²SCAN+rVV10 relaxation of a slab in our DFT code, 3 runs (72 to 180 atoms): 95 to 1,923 s each on 16 vCPUs (AMD EPYC, Intel Xeon).", "r²SCAN+rVV10 single point of a slab in our DFT code (180 atoms): 264 s on 60 vCPUs (Intel Xeon).", "r²SCAN+rVV10 single point of a slab in our DFT code, 2 runs (72 to 108 atoms): 138 to 188 s each on 16 vCPUs (Intel Xeon)."]}